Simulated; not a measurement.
{"series": "Pairs of N on a site of O with a defect on a site of O in monoclinic ZrO2, at the charge +1", "what_changes": "the partner", "about": "These values are gathered from the members' own records, and the series may have further members that aren't given here. A pair of members is compared in the methods that have both. The methods disagree on it if two put it in opposite orders, each by more than any stated margin, and it's otherwise too close to tell if one is within that margin. Signs are counted likewise. A percentage is null where the mean size is within the margin. Agreement between methods doesn't show that they're right.", "quantities": [{"quantity": "the relaxation volume with the Fermi level tied to the conduction band's edge, in Å³", "methods_and_checks": ["Plane-wave PAW DFT, from supercells' stresses, with each method on its own lattice. Against measurements, and as a share of their mean size, HSE06 missed the volumes of 12 dopants in Si, Ge, GaAs and diamond by 20% on average, the pressure shifts of 16 levels in Si, Ge, GaAs and InP by 19%, and the traceless dipoles of 6 defects in Si and diamond by 26%, with every clear sign right. Most of those levels' shifts are largely the band's own. No other host was checked, and so no oxide or nitride."], "members": [{"member": "C on a site of O", "HSE06": 1.1, "DD-r²SCAN": 2.4, "r²SCAN": 2.6}, {"member": "a vacancy of O", "HSE06": 0.1, "DD-r²SCAN": 1.3, "r²SCAN": 1.2}], "agreement": {"margin": 0.7, "all methods": {"on_each_member's_sign": {"agree": 1, "disagree": 0, "too_close_to_tell": 1}, "on_each_pair's_order": {"agree": 1, "disagree": 0}}, "DD-r²SCAN against HSE06": {"on_each_member's_sign": {"agree": 1, "disagree": 0, "too_close_to_tell": 1}, "on_each_pair's_order": {"agree": 1, "disagree": 0}, "mean_difference": 1.25, "mean_absolute_difference_as_percent_of_the_mean_size": null, "mean_absolute_difference_in_changes_between_members_as_percent_of_their_mean_size": 10.0}, "r²SCAN against HSE06": {"on_each_member's_sign": {"agree": 1, "disagree": 0, "too_close_to_tell": 1}, "on_each_pair's_order": {"agree": 1, "disagree": 0}, "mean_difference": 1.3, "mean_absolute_difference_as_percent_of_the_mean_size": null, "mean_absolute_difference_in_changes_between_members_as_percent_of_their_mean_size": 40.0}}}]}